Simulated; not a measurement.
{"title": "B (adatom) + Ge (top layer) → B (top layer) + Ge (adatom), on Ge(001)-2×1", "sort": "incorporation of an adatom", "process": "epitaxy on Ge from the vapour, or its doping, pretreatment or contamination", "equation": "B (adatom) + Ge (top layer) → B (top layer) + Ge (adatom)", "surface": "Ge(001)-2×1: rows of dimers, eight to a cell. It is clean.", "series": [{"series": "incorporation of an adatom, as the crystal changes (dopant: B; face: (001)-2×1; cover: none)", "what_changes": "the crystal", "here": "Ge"}, {"series": "incorporation of an adatom, as the dopant changes (crystal: Ge; face: (001)-2×1; cover: none)", "what_changes": "the dopant", "here": "B"}], "method": {"slab": "The slab has 7 atomic layers, and was built at the bulk's r²SCAN+rVV10 lattice constants. Its lowest two layers are held, as is the underside's ending of H. The top's reconstruction and cover were chosen, and weren't tested against others. For this record DFT relaxed all but the 64 held atoms of the slab's 145 (BGe₁₁₂H₃₂), in a periodic cell of 16.00 by 16.00 Å at 90° (2.56 nm²) that is 22.5 Å high.", "dft": "Plane-wave PAW DFT in our DFT code, with a cutoff of 510 eV (around which the plane waves fade out), the single k-point (0.25, 0.25), Gaussian smearing of 0.02 eV and a dipole correction. Structures were converged on r²SCAN+rVV10's own forces, to 0.03 eV/Å unless a doubt says otherwise, by our optimiser, in which a learned potential only chooses the next point. Each energy is then a single point with a search for lower electronic states, magnetic ones included. The values in HSE06-D3(BJ), rev-vdW-DF2 and RPBE are such single points on r²SCAN+rVV10's structures, and not those methods' own minima or saddles. RPBE has no dispersion term, so can put a state that dispersion binds, as it does a large adsorbed molecule, far too high.", "search": "Where a state's sites or forms were searched, that was done with the potential PET-MAD (PET-MAD-S 1.6, learned from r²SCAN without spin), with D3(BJ) added. DFT relaxed the lowest few, and its lowest is given, passing over any that were seen to have split or swapped atoms. A lower form may exist.", "warnings": "The optimiser's points go through the program's interface for dynamics, which can warn of a trajectory's energy whenever the search jumps to an unrelated structure. A real change of electronic state at a given structure shows against its single point, and is then listed as a doubt."}, "known_errors": ["This sort of energy hasn't been checked against measurements.", "On our structures, mostly of non-metals, VASP's single points repeated 133 of r²SCAN+rVV10's barriers to 0.008 eV on average (1% of their mean size), and 159 reaction energies to 0.012 eV (1%). A finer k-mesh moved such values by under 0.01 eV on average (under 1%), and by 0.17 eV at most.", "Energies are electronic ones, extrapolated to no smearing, with no zero-point, thermal or entropy terms and no spin–orbit coupling. They hold for this slab and coverage, and the slab's size wasn't varied for this case."], "doubts": ["Some of these results are doubtful; see the notes after them."], "values": [{"quantity": "incorporation energy", "definition": "The change in energy as an adatom of B and one Ge atom of the top layer swap roles, which is negative where that is favoured. Each adatom is in the lowest place that was found near the site, other than those in which it enters the lattice, which can be lower. No path between the two was calculated.", "eV": {"r²SCAN+rVV10": -0.82, "HSE06-D3(BJ)": -0.94, "rev-vdW-DF2": -0.97, "RPBE": -0.98}, "agreement": "The slab's 3 methods with dispersion agree on the sign, and span 0.15 eV, or 18% of r²SCAN+rVV10's value. RPBE, without dispersion, has the same sign as r²SCAN+rVV10."}], "states": {"about": "All of these are r²SCAN+rVV10's, unless a key names another method. An atom's number is its place in the cell, and a bonded neighbour is any atom within about 1.3 times the sum of the covalent radii, which at a saddle can be a mere contact. Bader's charges are left out where their basins were doubtful, and on a slab with covalent bonds between like atoms, where their signs can mislead. Löwdin's are on another scale, and are too positive by the electrons that their orbitals miss, as their mean shows. Atoms' moments are Hirshfeld's. A slab's gap and edges are those of the whole thin slab at its k-points, surface states and underside included, so they aren't the material's own. Those points omit Γ, so they can overstate even the slab's gap, and serve only to compare states. The dipole is the whole cell's, and is positive where its positive end is on top.", "each": [{"state": "B as an adatom", "formula": "BGe₁₁₂H₃₂", "forms_relaxed_by_dft": 4, "bonded_neighbours_Å": {"B145": "Ge11 1.99, Ge7 2.01, Ge23 2.17", "Ge11": "B145 1.99, Ge27 2.56, Ge23 2.57, Ge12 2.63"}, "loewdin_charges_e": {"B145": -0.28, "Ge11": 0.14, "mean of all atoms": 0.03}, "moments_muB": {"cell": 1.0, "Ge8": 0.52}, "gap_eV": {"r²SCAN+rVV10": 0.52, "HSE06-D3(BJ)": 0.85}, "band_edges_from_the_vacuum_eV": {"r²SCAN+rVV10": {"highest_filled": -4.98, "lowest_empty": -4.46}, "HSE06-D3(BJ)": {"highest_filled": -5.05, "lowest_empty": -4.2}}, "dipole_e_Å": -0.2, "positions_Å": "Ge7 8.85 4.17 15.38; Ge11 8.81 7.88 15.38; Ge12 11.41 7.95 15.77; Ge23 8.17 6.03 13.71; Ge27 8.09 10.04 14.21; B145 8.29 6.03 15.88"}, {"state": "B in the top layer, and the Ge atom that it displaced as an adatom nearby", "formula": "BGe₁₁₂H₃₂", "forms_relaxed_by_dft": 8, "bonded_neighbours_Å": {"Ge145": "B11 2.14, Ge7 2.59, Ge23 2.61", "B11": "Ge12 2.08, Ge27 2.11, Ge23 2.13, Ge145 2.14"}, "loewdin_charges_e": {"Ge145": 0.21, "B11": -0.59, "mean of all atoms": 0.03}, "moments_muB": {"cell": 1.0, "Ge145": 0.37, "Ge7": 0.12}, "gap_eV": {"r²SCAN+rVV10": 0.41, "HSE06-D3(BJ)": 0.66}, "band_edges_from_the_vacuum_eV": {"r²SCAN+rVV10": {"highest_filled": -4.82, "lowest_empty": -4.41}, "HSE06-D3(BJ)": {"highest_filled": -4.83, "lowest_empty": -4.17}}, "dipole_e_Å": -0.08, "positions_Å": "Ge7 8.95 4.23 15.15; B11 8.83 7.87 14.88; Ge12 10.90 7.94 14.77; Ge23 8.15 6.18 13.75; Ge27 8.09 9.73 14.20; Ge145 8.24 6.42 16.35"}]}, "notes_on_the_results": {"doubts": ["As DFT relaxed the state “B in the top layer, and the Ge atom that it displaced as an adatom nearby”, Ge12–Ge145 parted."]}, "run_times": ["relaxations with the learned potential PET-MAD and D3(BJ), 2 runs (145 atoms): 319 to 437 s each on 8 vCPUs (AMD EPYC, Intel Xeon).", "a run of our DFT code that needed more memory, 10 runs (145 atoms): 370 to 2,260 s each on 16 vCPUs (AMD EPYC, Intel Xeon, Intel Xeon Platinum 8375C).", "r²SCAN+rVV10 relaxation in our DFT code, with the learned potential PET-MAD choosing the steps, 10 runs (145 atoms): 225 to 1,564 s each on 32 vCPUs (AMD EPYC, AMD EPYC 9755, Intel Xeon).", "r²SCAN+rVV10 single point in our DFT code, with a search for lower electronic states, 12 runs (145 atoms): 244 to 3,509 s each on 16 vCPUs (AMD EPYC, AMD EPYC 9755, Intel Xeon).", "rev-vdW-DF2 single point in our DFT code, with a search for lower electronic states, 2 runs (145 atoms): 246 to 270 s each on 16 vCPUs (AMD EPYC).", "RPBE single point in our DFT code, with a search for lower electronic states, 2 runs (145 atoms): 272 to 317 s each on 16 vCPUs (AMD EPYC).", "HSE06-D3(BJ) single point in our DFT code, with a search for lower electronic states (145 atoms): 39 s on one H100.", "r²SCAN+rVV10 relaxation in our DFT code, with the learned potential PET-MAD choosing the steps, 2 runs (145 atoms): 731 to 897 s each on 16 vCPUs (AMD EPYC, Intel Xeon).", "HSE06-D3(BJ) single point in our DFT code, with a search for lower electronic states (145 atoms): 2,157 s on 32 vCPUs (AMD EPYC 9755)."]}